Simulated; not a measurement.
{"formula": "CsRuTeO6", "space_group": "Imma", "property": "orbital make-up of the electronic states", "method": {"name": "r²SCAN, with Löwdin's projections of the states", "program": "our DFT code", "known_error": "In our tests on 61 crystals, our DFT code and VASP agreed within 0.05 eV on a centre and 1 point on a share nine times in ten, but another choice of orbitals often changes a share by 10 to 60% of itself, and typically moves a centre by 0.1 eV, or by 0.3 for an early metal's d and 0.7 for a metal's p."}, "notes": ["Our DFT code projects the states on free atoms' orbitals, made orthogonal by Löwdin's method, and our own script averages over energy, so counts and shares are approximate.", "A shell's centre is the mean energy of the middle 80% of its filled states, over all its element's atoms, and its marks are the means around their 10% and 90% points. Its count includes its share of the bonds, so a formally empty shell has one too.", "What a shell has below the lowest energy that is counted, as in the 2s bands of N, O and F, is left out, so its count can be short.", "Energies are from the valence-band top, and states are counted down to −12 eV, or −17 for Cs 5p and Te 5s. A shell may have gaps between its marks, so its centre is a mean and needn't be a level. Weight in a distant band can pull a mark far out, and the centre too.", "The shares of the highest filled and the lowest empty state are means over any states that are degenerate with them. Those within 0.3 eV can differ, since a flatter band nearby can outweigh that state.", "The rest of the states lies in shells that aren't named, such as most elements' outer s, or in no orbital, as between the atoms. Most metals' empty p shells aren't projected on, so their neighbours' counts and shares take in part of that weight.", "The empty d shell of Cs isn't projected on, so the other atoms' shares take in part of that weight.", "These states are calculated without spin–orbit coupling, which would split Cs 5p and Te 5p.", "The remaining notes are on the crystal's structure and ground state.", "The magnetic orders were compared without spin–orbit coupling, which is strong on Ru, and can change which is lowest.", "r²SCAN can choose the wrong magnetic order, or give one to a crystal that really has none."], "caution": "The crystal's structure or ground state is in some doubt; see the notes after the results.", "values": {"filled_shells": {"Cs 5p": {"electrons_per_atom": 6.0, "centre_eV": -6.45, "lower_mark_eV": -6.9, "upper_mark_eV": -5.1}, "Ru 4d": {"electrons_per_atom": 5.5, "centre_eV": -4.28, "lower_mark_eV": -7.3, "upper_mark_eV": -0.4}, "Te 5s": {"electrons_per_atom": 0.7, "centre_eV": -10.54, "lower_mark_eV": -11.5, "upper_mark_eV": -6.4}, "Te 5p": {"electrons_per_atom": 1.2, "centre_eV": -6.41, "lower_mark_eV": -8.3, "upper_mark_eV": -3.2}, "O 2p": {"electrons_per_atom": 4.9, "centre_eV": -3.26, "lower_mark_eV": -6.9, "upper_mark_eV": -1.1}}, "shares_within_0.3_eV_of_the_valence_band_top_percent": {"O 2p": 62, "Ru 4d": 34, "the rest": 3}, "shares_within_0.3_eV_of_the_conduction_band_bottom_percent": {"Ru 4d": 58, "O 2p": 34, "Te 5s": 3, "Te 5p": 1, "the rest": 4}, "shares_of_the_highest_filled_state_percent": {"O 2p": 67, "Ru 4d": 31, "the rest": 2}, "shares_of_the_lowest_empty_state_percent": {"Ru 4d": 54, "O 2p": 34, "Te 5s": 6, "Te 5p": 1, "the rest": 5}}, "structure": {"cell": {"a": 7.169, "b": 7.221, "c": 10.174}, "sites": [["Cs", "4e", 0, 0.25, 0.6182], ["Ru", "4c", 0.25, 0.25, 0.25], ["Te", "4a", 0, 0, 0], ["O", "4e", 0, 0.25, 0.3056], ["O", "4e", 0, 0.25, 0.9272], ["O", "16j", 0.1962, 0.0555, 0.1214]], "relaxed_in": "r²SCAN", "starting_structure": "a guess, made by putting other elements into another crystal's structure, and relaxing or resizing it with learned potentials"}, "ground_state": {"method": "r²SCAN", "program": "our DFT code", "energy_above_hull_meV_per_atom": 0, "magnetic_order": "antiferromagnetic"}, "notes_on_the_results": {"notes": ["The highest energy at which Cs 5p holds most of the states is −6.26 eV, with no empty range between that and the next filled states.", "The remaining notes are on the crystal's structure and ground state.", "Without a U, the gap in r²SCAN of a compound with moments on an open d shell can be several times too narrow."]}, "run_times": {"this_property": ["Our DFT code, r²SCAN single point with density of states (36 atoms, 48 k-points, 384-point k-mesh for the density of states, spin-polarised): 7.6 min on 16 vCPUs (Intel Xeon)."]}}